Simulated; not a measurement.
{"property": "binding of a point defect to a dislocation", "host": "Mo", "host_structure": "bcc", "dislocation": "1/2⟨111⟩ 71° mixed dislocation", "burgers_vector": "1/2⟨111⟩, 2.71 Å long", "line": "⟨111⟩", "glide_plane": "{110}", "defect": "Zr in place of Mo", "series": ["Substitutes for Mo, and its vacancy, at the 1/2⟨111⟩ 71° mixed dislocation in Mo, by defect", "Zr in place of Mo at the dislocations of Mo, by dislocation", "Substitutional Zr at the 1/2⟨111⟩ 71° mixed dislocation in bcc elements, by host"], "definition": "The defect's energy in the perfect crystal less that at its best place found at the core, each over the same cell without it, so that a positive value means attraction. The defect is defined by the atoms added and removed, and may take any shape.", "cell": "A periodic cell of 609 atoms, 8.1 Å long along the line, has two straight dislocations of opposite sign. Each lies 22 Å from the nearest other, and the cell was strained to cancel its mean normal stresses across the line, which leaves shear stresses of up to 0.6 GPa. One dislocation takes the defect.", "method": "Plane-wave PAW DFT in our DFT code, at 0 K, with no vibrations or spin–orbit coupling. Every run has a cutoff of 330 eV (the middle of its fade, and below the program's default for many elements) and Gaussian smearing of 0.25 eV. PBEsol relaxed the structures, at its own lattice. The values in r²SCAN and RPBE are single points on those, scaled to each one's own volume. Each supercell's energy follows our DFT code's search for lower electronic states, magnetic ones included. The reference is a perfect supercell of 216 atoms with the same length along the line. Forces are under 0.02 eV/Å, with the atoms over 11 Å across the line from the defect held, on a 1×1×2 k-mesh that is shifted by a quarter step. Half-shifted meshes of 2×2×8 and 3×3×8 in the two cells, run from the same moments with no new search, change PBEsol's binding by +0.09 eV, which is added to each method's value. They also decide between places within 0.08 eV.", "search": "At the core the learned potential PET-MAD made 33 relaxations, from unlike sites and from random leaps. DFT relaxed 5 structures: the lowest of those and some sites picked for their strain or bonding. The perfect crystal was searched likewise, with 1 in DFT.", "known_errors": "This kind of calculation narrowly missed its check against measurements. r²SCAN gave 9 of 13 bindings within a factor of 1.5 (median error 18%), while H in Al, N in Fe, O in Ta and Ag in Al were 36 to 70% too weak. Differences between like cases had 13 of 16 signs right, but a median error of 53%, where 50% was allowed. That covers only the hosts Al, Fe, Ni, Cu, Ag, Ta and W. In a test with embedded-atom potentials, this cell bound a vacancy 9% more strongly in W and 9% more strongly in Fe than a cell over twice as wide. In 5 DFT repeats, a line at least half as long again changed the binding by 0.015 eV (3%) on average. In 11 random cases, a search twice as wide and from another seed changed none by over 0.03 eV (3%). On nine bindings in Al, Cu, Mo and W, eight of them in smaller cells, r²SCAN in VASP differed by 0.012 eV (2%) on average, and by at most 0.035 eV (9%). On 27 in Al, Nb and Ta it differed by 0.029 eV (4%) on average, and most for Fe, whose moments differed too: by 0.12 eV (14%) in Ta, and by 0.23 eV in Nb, where our DFT code found no binding. In 58 tests of r²SCAN, PBEsol and RPBE on small cells, these settings gave forces within 0.5% of those at 600 eV with the default cores.", "binding_energy_eV": {"PBEsol": 0.74, "r²SCAN": 0.83, "RPBE": 0.75}, "agreement": "All find attraction. They span 0.09 eV, or 12% of their mean size.", "by_place": {"about": "PBEsol's binding at each unlike place that it relaxed, on the relaxations' mesh, plus the finer meshes' change of the best place's binding. So the other rows can be 0.1 eV off.", "columns": ["x from the core's middle (Å)", "y", "the clean site's volume (% over the crystal's)", "nearest atoms", "binding (eV)"], "rows": [[-1.4, 1.8, 12.4, "14 Mo at 2.76–3.43 Å", 0.74], [0.0, 3.9, 7.5, "14 Mo at 2.77–3.28 Å", 0.49], [-18.5, 0.2, 0.0, "14 Mo at 2.75–3.16 Å", 0.06, "between the dislocations"], [0.0, -2.7, -4.9, "14 Mo at 2.62–3.11 Å", -0.31], [1.1, -0.4, -3.1, "10 Mo at 2.50–3.08 Å", -0.45]]}, "structures_in_PBEsol": {"about": "Of the main states. Atoms are given in Å from the guest, with z along the line, and at the core y normal to {110}. The crystal's nearest neighbours are 2.71 Å apart. A Löwdin charge depends on its basis, and suits only a comparison of the two places.", "clean_core": {"atoms_unlike_the_crystal's_by_common_neighbour_analysis_in_2.71_ang_of_line": {"other": 4}}, "at_the_core": {"ang_from_the_core's_middle": 2.3, "side": "away from the extra half-plane (stretched)", "clean_site's_Voronoi_volume_percent_over_the_crystal's": 12.4, "nearest_atoms": "14 Mo at 2.76–3.43 Å", "ang_off_its_site": 0.16, "host_atoms_that_moved_over_0.3_bonds": 0, "Lowdin_charge_e": -0.02, "moment_added_to_the_cell_muB": 0.0, "atoms": ["Zr 0.00 0.00 0.00", "Mo 0.24 -2.45 -1.25", "Mo 1.49 2.20 -0.80", "Mo -0.11 0.07 2.78", "Mo -1.36 2.26 0.93", "Mo -0.11 0.04 -2.80", "Mo 0.21 -2.43 1.52", "Mo -2.93 0.16 -1.02", "Mo -2.11 -2.18 0.68", "Mo -1.35 2.22 -1.81", "Mo 1.46 2.15 1.95", "Mo 3.06 0.09 1.19", "Mo -2.90 0.16 1.70", "Mo 3.04 0.09 -1.53", "Mo 2.52 -2.29 -0.37", "Mo -2.09 -2.16 -2.03"]}, "in_the_perfect_crystal": {"nearest_atoms": "14 Mo at 2.76–3.15 Å", "ang_off_its_site": 0.0, "host_atoms_that_moved_over_0.3_bonds": 0, "Lowdin_charge_e": -0.11, "moment_added_to_the_cell_muB": 0.0, "atoms": ["Zr 0.00 0.00 0.00", "Mo -2.60 0.00 -0.92", "Mo 2.60 0.00 0.92", "Mo 1.30 -2.25 -0.92", "Mo -1.30 2.25 0.92", "Mo -1.30 -2.25 0.92", "Mo 1.30 2.25 -0.92", "Mo 0.00 0.00 -2.76", "Mo 0.00 0.00 2.76", "Mo -2.57 0.00 1.82", "Mo 2.57 0.00 -1.82", "Mo -1.29 -2.23 -1.82", "Mo 1.29 -2.23 1.82", "Mo -1.29 2.23 -1.82", "Mo 1.29 2.23 1.82"]}}, "run_times": ["PBEsol relaxation of the host alone in the dipole's cell, with a search for lower electronic states, in our DFT code (609 atoms): 175 s on one H200.", "a search of a defect's sites and shapes, with the learned potential PET-MAD, 2 runs (216 to 609 atoms): 58 to 140 s each on 16 vCPUs (AMD EPYC).", "PBEsol relaxation of the defect in the dipole's cell, with a search for lower electronic states, in our DFT code, 2 runs (609 atoms): 205 to 257 s each on one H100.", "PBEsol relaxation of the defect in the dipole's cell, with a search for lower electronic states, in our DFT code, 3 runs (609 atoms): 177 to 203 s each on one H200.", "PBEsol single point of the host alone in the dipole's cell, on a finer mesh, in our DFT code (609 atoms): 94 s on one H100.", "PBEsol single point of the defect in the dipole's cell, on a finer mesh, in our DFT code (609 atoms): 88 s on one H200.", "r²SCAN single point of the defect in the dipole's cell, with a search for lower electronic states, in our DFT code (609 atoms): 286 s on one H200.", "r²SCAN single point of the host alone in the dipole's cell, with a search for lower electronic states, in our DFT code (609 atoms): 256 s on one H100.", "RPBE single point of the defect in the dipole's cell, with a search for lower electronic states, in our DFT code (609 atoms): 177 s on one H200.", "RPBE single point of the host alone in the dipole's cell, with a search for lower electronic states, in our DFT code (609 atoms): 140 s on one H200.", "PBEsol relaxation of the host alone in the perfect supercell, with a search for lower electronic states, in our DFT code (216 atoms): 694 s on 16 vCPUs (AMD EPYC).", "PBEsol relaxation of the defect in the perfect supercell, with a search for lower electronic states, in our DFT code (216 atoms): 746 s on 16 vCPUs (AMD EPYC).", "PBEsol single point of the host alone in the perfect supercell, on a finer mesh, in our DFT code (216 atoms): 24 s on one H100.", "PBEsol single point of the defect in the perfect supercell, on a finer mesh, in our DFT code (216 atoms): 27 s on one H100.", "r²SCAN single point of the defect in the perfect supercell, with a search for lower electronic states, in our DFT code (216 atoms): 1,247 s on 16 vCPUs (AMD EPYC).", "r²SCAN single point of the host alone in the perfect supercell, with a search for lower electronic states, in our DFT code (216 atoms): 1,395 s on 16 vCPUs (AMD EPYC).", "RPBE single point of the defect in the perfect supercell, with a search for lower electronic states, in our DFT code (216 atoms): 708 s on 16 vCPUs (AMD EPYC).", "RPBE single point of the host alone in the perfect supercell, with a search for lower electronic states, in our DFT code (216 atoms): 748 s on 16 vCPUs (AMD EPYC)."]}